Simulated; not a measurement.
{"property": "nucleation of a metal on a surface: a small cluster, flat against heaped", "metal": "Ta", "atoms": 3, "substrate": "bare GaN(10-10)", "series": ["Ta clusters on bare GaN(10-10), by the number of atoms", "Clusters of 3 atoms on bare GaN(10-10), by the metal", "Clusters of 3 Ta atoms, by the substrate"], "slab": "The slab was cut from the bulk crystal, with 4 bilayers and a bare, relaxed back. The lowest 2 are held. Its cell has 96 atoms.", "method": "Plane-wave PAW DFT, with a dipole correction, a 2×2 k-mesh and 0.03 eV of Gaussian smearing, from which the energies are extrapolated to none. r²SCAN+rVV10 (cutoff 510 eV) chose the structures. PBEsol (510 eV) and rev-vdW-DF2 (510 eV) relaxed those again wherever they give a value, with no wider search. All are on r²SCAN+rVV10's lattice. In the DFT code each final energy had a search for lower electronic states with collinear spins, which doesn't try every magnetic order. There is no spin–orbit, zero-point or thermal term, and no vibrations were calculated. The free atom is in each method's lowest state, which needn't be the real atom's.", "search": "The learned potentials PET-MAD-S v1.6.0 and PET-OMat-S v1.0.0 (with D3) and a third one relaxed 410 random, grown and altered starts, and any that split or came within 4.3 Å of its periodic image was dropped. r²SCAN+rVV10 at 450 eV on a 1×1 k-mesh shifted off Γ began to relax 16 of their low structures, and went on with 6, of which 3 had the full settings. A potential also chose some of the relaxations' steps, but every structure here ends on DFT's own forces (at most 0.06 eV/Å, or 0.08 in the other relaxed methods).", "definitions": "A cluster is heaped if an atom sits on top of others, or stands over 1.2 Å above one and clearly further from the slab, so an upright one counts. Any other is called flat, and can be tilted, puckered or even three-dimensional. Either may be a saddle. One under which a bond of the slab has parted counts apart, as reacted. Reactions, alloying and defects weren't searched for. But for their difference, the energies are of the lower of flat and heaped, and a positive binding is a gain.", "known_errors": "This method missed our own marks against measurements. In r²SCAN+rVV10, dimers' binding on metals had a median error of 47% (0.09 eV; always guessing the measured median gives 34%), too strong in 6 of 14, with the right sign in 10 of 11 changes over 0.1 eV. Lone atoms' binding, nearly all on metals, had a median error of 26% (0.53 eV; always guessing the measured median gives 15%), too strong in 21 of 26, with the right sign in 48 of 62 changes over 0.1 eV. Whether the flat cluster of six is the lower gave the observed wetting in 50 of 59 pairs, and wrongly said 'wets' in 9 and 'does not wet' in 0, while guessing that metals alone are wetted gets 50. No nitride, silica or passivated face was among these. A search of twice the effort from another seed, on 25 random pairs of this sort, ended over 0.1 eV lower for 8 of 129 structures and as much higher for 1 (by at most 1.2 eV, or 11% of that one's binding against free atoms). It found 6 forms that the first hadn't, and missed 3. With a denser mesh (and a metal one layer thicker) or a wider sheet, the binding per atom of 12 clusters of four against free atoms moved by at most 0.09 eV (2%). Heaped less flat moved by at most 0.11 eV (10% of its mean size), but for one case whose new search missed the lowest heap, by 2.0 eV.", "doubts": ["Some of these results are doubtful; see the notes after them."], "note": "Its flat form's atoms differ in height by 1.1 Å, so that form isn't a level layer.", "energies_eV": {"heaped less flat, for the whole cluster (positive if flat is lower)": {"r²SCAN+rVV10": 2.07, "PBEsol": 1.85, "rev-vdW-DF2": 1.92}, "binding per atom, against lone adatoms": {"r²SCAN+rVV10": 0.08, "PBEsol": 0.17, "rev-vdW-DF2": -0.02}, "binding of the last atom, against a lone adatom": {"r²SCAN+rVV10": 0.78, "PBEsol": 0.95, "rev-vdW-DF2": 0.69}, "energy per atom over the bulk metal": {"r²SCAN+rVV10": 2.11, "PBEsol": 2.22, "rev-vdW-DF2": 2.0}, "binding per atom, against free atoms": {"r²SCAN+rVV10": 6.2, "PBEsol": 6.71, "rev-vdW-DF2": 6.26}}, "agreement_on_the_sign": {"heaped less flat, for the whole cluster (positive if flat is lower)": "all 3 methods agree", "binding per atom, against lone adatoms": "too close to tell, as a value is within 0.04 eV of zero"}, "reacted_over_the_lowest_intact_in_r²SCAN+rVV10_eV": -1.76, "structures_in_r²SCAN+rVV10": {"surface_cell_ang": [[10.85, 0.0], [-4.94, 9.09]], "flat": {"shape": "planar", "raised_atoms": 0, "distances_between_neighbours_ang": [2.52, 2.58], "each_atom's_nearest_in_the_slab_ang": ["N 2.00, N 2.01", "Ga 2.68, Ga 2.68", "N 1.96, N 1.96"], "heights_over_the_clean_slab's_highest_atom_but_H_ang": [1.31, 2.45, 1.34], "largest_move_of_a_slab_atom_but_H_ang": 0.67, "bader_charge_e": 2.41, "atoms'_Hirshfeld_moments_muB": [-0.3, 0.6, -0.6], "moment_of_the_cell_muB": 1.0, "highest_filled_and_lowest_empty_level_on_the_mesh_from_the_vacuum_eV": [-3.94, -3.43], "binding_within_the_cluster_lifted_off_and_frozen_eV": 5.93, "binding_of_that_frozen_cluster_to_the_slab_eV": 12.66, "distance_to_its_periodic_image_ang": 5.8, "atoms_from_its_middle_ang": ["Ta 1.09 -2.00 -0.39", "Ta 0.01 -0.02 0.75", "Ta -1.10 2.02 -0.36"], "nearest_slab_atoms_ang": ["N -2.54 1.62 -1.62", "N 0.03 3.01 -1.62", "N -0.06 -2.96 -1.73", "N 2.52 -1.56 -1.73", "Ga 0.92 -1.70 -2.94", "Ga -1.58 2.90 -2.79", "Ga -1.44 -0.42 -1.47", "Ga 1.14 0.98 -1.47", "Ga 0.86 -4.78 -1.51", "Ga 3.54 -3.32 -1.51", "N 0.03 -0.05 -2.78"]}, "heaped": {"shape": "planar", "raised_atoms": 1, "distances_between_neighbours_ang": [2.44, 2.62, 2.63], "each_atom's_nearest_in_the_slab_ang": ["Ga 2.58, Ga 2.58, N 2.88", "N 2.08, N 2.08", "Ga 4.08"], "heights_over_the_clean_slab's_highest_atom_but_H_ang": [1.85, 1.47, 3.82], "largest_move_of_a_slab_atom_but_H_ang": 0.43, "bader_charge_e": 1.49, "atoms'_Hirshfeld_moments_muB": [-0.3, 0.3, 1.0], "moment_of_the_cell_muB": 1.0, "highest_filled_and_lowest_empty_level_on_the_mesh_from_the_vacuum_eV": [-3.62, -3.35], "binding_within_the_cluster_lifted_off_and_frozen_eV": 8.99, "binding_of_that_frozen_cluster_to_the_slab_eV": 7.52, "distance_to_its_periodic_image_ang": 7.8, "atoms_from_its_middle_ang": ["Ta 0.64 -1.19 -0.53", "Ta -0.60 1.10 -0.91", "Ta -0.04 0.08 1.44"], "nearest_slab_atoms_ang": ["N 0.49 2.21 -2.29", "N -2.12 0.79 -2.29", "Ga 1.59 0.45 -2.28", "Ga -1.24 -1.09 -2.28", "Ga -1.12 2.06 -3.39", "N 0.45 -0.84 -3.38", "Ga 1.36 -2.51 -3.29", "N 3.02 -2.30 -2.34", "N 0.28 -3.79 -2.34"]}, "reacted": {"shape": "planar", "distances_between_neighbours_ang": [2.57, 2.63, 2.91], "each_atom's_nearest_in_the_slab_ang": ["N 2.01, N 2.02", "Ga 2.60, Ga 2.63", "N 1.97, N 1.98, N 2.08"], "heights_over_the_clean_slab's_highest_atom_but_H_ang": [1.38, 2.4, 0.1], "slab_bonds_parted": {"Ga–Ga": 4, "Ga–N": 3}, "largest_move_of_a_slab_atom_but_H_ang": 3.31, "bader_charge_e": 3.02, "atoms'_Hirshfeld_moments_muB": [0.2, 0.5, 0.0], "moment_of_the_cell_muB": 1.0, "highest_filled_and_lowest_empty_level_on_the_mesh_from_the_vacuum_eV": [-3.89, -3.43], "distance_to_its_periodic_image_ang": 8.0, "atoms_from_its_middle_ang": ["Ta -0.33 1.57 0.09", "Ta 0.75 -0.53 1.10", "Ta -0.42 -1.04 -1.19"], "nearest_slab_atoms_ang": ["N 1.19 -0.86 -2.31", "N -1.36 0.68 -1.40", "N 1.08 2.24 -1.19", "N -1.66 -2.43 -2.12", "Ga 0.74 -3.07 0.54", "Ga -0.40 2.11 -2.47", "Ga 2.17 0.40 -0.91", "Ga 2.09 -2.61 -2.16", "N 0.98 -3.91 -1.21", "Ga 0.84 -0.31 -4.10", "Ga -0.73 -4.18 -2.08", "Ga -2.89 3.40 -0.93", "Ga -1.97 -1.81 -4.02", "Ga -3.23 0.47 -2.12", "Ga -3.45 -2.46 -1.50", "N -1.39 3.71 -2.29"]}}, "lone_adatom": {"binding_against_the_free_atom_eV": {"r²SCAN+rVV10": 6.12, "PBEsol": 6.54, "rev-vdW-DF2": 6.28}, "in_r²SCAN+rVV10": {"each_atom's_nearest_in_the_slab_ang": ["N 1.92, N 1.92"], "heights_over_the_clean_slab's_highest_atom_but_H_ang": [1.23], "largest_move_of_a_slab_atom_but_H_ang": 0.78, "bader_charge_e": 1.57, "atoms'_Hirshfeld_moments_muB": [0.9], "moment_of_the_cell_muB": 1.0, "highest_filled_and_lowest_empty_level_on_the_mesh_from_the_vacuum_eV": [-4.69, -3.67]}}, "free_atom's_unpaired_electrons": {"r²SCAN+rVV10": 3.0, "PBEsol": 3.0, "rev-vdW-DF2": 3.0, "HSE06+D3(BJ)": 3.0}, "bulk_metal_cohesive_energy_eV": {"r²SCAN+rVV10": 8.3, "PBEsol": 8.93, "rev-vdW-DF2": 8.26}, "clean_slab_in_r²SCAN+rVV10": {"band_edges_from_the_vacuum_on_a_2x2_mesh_through_Gamma_eV": [-5.87, -3.91]}, "other_runs": "Those of the lone adatom, the clean slab and the other references are in this pair's record of two atoms, and each smaller cluster's in its own.", "notes_on_the_results": {"doubts": ["The lone adatom is only metastable. A separate search found one that stretches or opens a bond of the surface, and is more strongly bound by 1.36 eV in PBEsol (17% of its binding) and 1.48 eV in r²SCAN+rVV10 (20% of its binding).", "With 2 and 3 Ta a reacted structure lies lower in r²SCAN+rVV10, so the intact ones that the energies use are only metastable."]}, "run_times": ["relaxations with a learned potential, and not DFT, 4 runs (99 atoms): 1 to 16 s each on one shared H100.", "search for a cluster's structures on the learned potential PET-MAD-S v1.6.0 (99 atoms): 778 s on 8 vCPUs (AMD EPYC).", "search for a cluster's structures on the learned potential PET-OMat-S v1.0.0 (99 atoms): 705 s on 8 vCPUs (AMD EPYC).", "r²SCAN+rVV10 points of a first look at a cluster, in the DFT code, 8 runs (99 atoms): 152 to 1,017 s each on 8 vCPUs (AMD EPYC, Intel Xeon).", "r²SCAN+rVV10 points of a first look at a cluster (first steps chosen on PET-MAD-S v1.6.0, corrected to them), in the DFT code, 3 runs (99 atoms): 221 to 450 s each on 8 vCPUs (AMD EPYC, Intel Xeon).", "r²SCAN+rVV10 points of a first look at a cluster (first steps chosen on PET-OMat-S v1.0.0, corrected to them), in the DFT code, 5 runs (99 atoms): 249 to 1,726 s each on 8 vCPUs (AMD EPYC, Intel Xeon).", "r²SCAN+rVV10 points that relax a cluster (first steps chosen on PET-MAD-S v1.6.0, corrected to them), in the DFT code, 2 runs (99 atoms): 145 to 330 s each on 8 vCPUs (AMD EPYC 9755, Intel Xeon).", "r²SCAN+rVV10 points that relax a cluster (first steps chosen on PET-OMat-S v1.0.0, corrected to them), in the DFT code (99 atoms): 294 s on 8 vCPUs (AMD EPYC).", "r²SCAN+rVV10 points that relax a cluster, in the DFT code, 3 runs (99 atoms): 252 to 738 s each on 8 vCPUs (AMD EPYC 9755, Intel Xeon).", "r²SCAN+rVV10 points that relax a cluster, with the search for lower states (first steps chosen on PET-MAD-S v1.6.0, corrected to them), in the DFT code, 2 runs (99 atoms): 545 to 1,319 s each on 16 vCPUs (AMD EPYC, Intel Xeon).", "r²SCAN+rVV10 points that relax a cluster, with the search for lower states, in the DFT code (99 atoms): 1,068 s on 16 vCPUs (AMD EPYC 9755).", "PBEsol points that relax a cluster, with the search for lower states (first steps chosen on PET-MAD-S v1.6.0, corrected to them), in the DFT code (99 atoms): 453 s on 16 vCPUs (Intel Xeon).", "rev-vdW-DF2 points that relax a cluster, with the search for lower states (first steps chosen on PET-MAD-S v1.6.0, corrected to them), in the DFT code (99 atoms): 349 s on 16 vCPUs (AMD EPYC).", "r²SCAN+rVV10 single points of a cluster lifted off its slab, with the search for lower states, in the DFT code, 2 runs (3 atoms): 459 to 1,109 s each on 8 vCPUs (AMD EPYC 9755, Intel Xeon).", "PBEsol points that relax a cluster, with the search for lower states, in the DFT code (99 atoms): 614 s on 16 vCPUs (Intel Xeon).", "rev-vdW-DF2 points that relax a cluster, with the search for lower states, in the DFT code (99 atoms): 571 s on 16 vCPUs (Intel Xeon)."]}